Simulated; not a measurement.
{"formula": "Ca2Pd6Ge", "space_group": "R-3m", "property": "orbital make-up of the electronic states", "method": {"name": "r²SCAN, with Löwdin's projections of the states", "program": "our DFT code", "known_error": "In our tests on 61 crystals, our DFT code and VASP agreed within 0.05 eV on a centre and 1 point on a share nine times in ten, but another choice of orbitals often changes a share by 10 to 60% of itself, and typically moves a centre by 0.1 eV, or by 0.3 for an early metal's d and 0.7 for a metal's p."}, "notes": ["Our DFT code projects the states on free atoms' orbitals, made orthogonal by Löwdin's method, and our own script averages over energy, so counts and shares are approximate.", "A shell's centre is the mean energy of the middle 80% of its filled states, over all its element's atoms, and its marks are the means around their 10% and 90% points. Its count includes its share of the bonds, so a formally empty shell has one too.", "Energies are from the Fermi level, and states are counted down to −12 eV, or −17 for Ge 4s and Ge 4p. A shell may have gaps between its marks, so its centre is a mean and needn't be a level. Weight in a distant band can pull a mark far out, and the centre too.", "Densities of states are of both spins, and are converged to about 5%, except beside narrow peaks and in dips. Those at the Fermi level are averaged over about 0.1 eV, so beside a steep edge they take in its tail.", "The rest of the states lies in shells that aren't named, such as most elements' outer s, or in no orbital, as between the atoms. Most metals' empty p shells aren't projected on, so their neighbours' counts and shares take in part of that weight.", "The empty d shell of Ca is projected on for the shares, and not for the counts.", "The d shell of Ca is wide enough to take in part of the neighbours' states, so its weight at the Fermi level can be too high."], "caution": "The crystal's structure or ground state is in some doubt; see the notes after the results.", "values": {"filled_shells": {"Pd 4d": {"electrons_per_atom": 9.5, "centre_eV": -2.74, "lower_mark_eV": -4.3, "upper_mark_eV": -1.3}, "Ge 4s": {"electrons_per_atom": 1.4, "centre_eV": -9.44, "lower_mark_eV": -10.0, "upper_mark_eV": -3.6}, "Ge 4p": {"electrons_per_atom": 2.9, "centre_eV": -3.74, "lower_mark_eV": -5.5, "upper_mark_eV": -0.6}}, "states_at_the_fermi_level_per_eV_per_atom": 0.22, "mean_states_per_eV_per_atom_in_ranges_from_the_fermi_level": {"−1.5 to 0 eV": 0.77, "−0.3 to 0 eV": 0.22, "0 to 0.3 eV": 0.21, "0 to 1.5 eV": 0.31}, "shares_at_the_fermi_level_percent": {"Pd 4d": 40, "Ge 4p": 20, "Ca 3d": 10, "Ge 4s": 1, "the rest": 28}, "states_at_the_fermi_level_per_eV_per_atom_of_its_element": {"Ca 3d": 0.1, "Pd 4d": 0.13, "Ge 4s": 0.027, "Ge 4p": 0.4}}, "structure": {"cell": {"a": 5.738, "c": 17.002}, "sites": [["Ca", "6c", 0, 0, 0.2719], ["Pd", "18h", 0.1632, 0.8368, 0.5644], ["Ge", "3a", 0, 0, 0]], "relaxed_in": "r²SCAN", "starting_structure": "a guess, made by putting other elements into another crystal's structure, and relaxing or resizing it with learned potentials"}, "ground_state": {"method": "r²SCAN", "program": "our DFT code", "energy_above_hull_meV_per_atom": 0, "magnetic_order": "none"}, "notes_on_the_results": {"notes": ["Within 1.5 eV of the Fermi level the density of states, per eV and atom and averaged over about 0.1 eV, is highest (2.05) at the lower end of that range. Within 1.5 eV of the Fermi level it is lowest (0.21) at −0.30 eV.", "The remaining notes are on the crystal's structure and ground state.", "Learned potentials relaxed some other structures of this formula and put them higher, and DFT didn't calculate them, so one may still be lower."]}, "run_times": {"this_property": ["Our DFT code, r²SCAN single point with density of states, 2 runs (9 atoms, 8×8×8 k-mesh, 14×14×14 k-mesh for the density of states): 14 to 24 s each on 16 vCPUs (AMD EPYC).", "Of these, the runs added for the analysis of the shells (methods run: r²SCAN) used 6.4 vCPU-minutes.", "Of these, the runs added for the analysis of the Fermi level (methods run: r²SCAN) used 3.7 vCPU-minutes.", "A calculation may also rest on runs that weren't added for it."]}}